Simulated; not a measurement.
{"subject": "a clean grain boundary", "material": "IrAl (CsCl type)", "boundary": "Σ59 (7-13)[11-2] symmetric tilt boundary", "method": "Plane-wave PAW DFT in our DFT code, at 0 K, without vibrations or spin–orbit coupling. The cell is a periodic bicrystal of 124 atoms, with two equivalent boundaries about 13 Å apart. r²SCAN relaxed its atoms (to 0.01 eV/Å, from a shaken start in place of the program's test for saddles) and its third vector, with the other two held at r²SCAN's bulk lattice. The boundary's energy is the bicrystal's excess over the perfect crystal, on the same k-points in the plane. The work of separation is the energy to part one boundary into two faces in the same repeat, so it has no plastic work and no larger reconstruction. The faces are as the cut leaves them, and may keep part of the boundary. r²SCAN relaxed the faces on a coarser mesh, and their energy is on the bicrystal's. The values in PBEsol and RPBE are single points on r²SCAN's structures, scaled evenly to each method's own bulk volume. The bicrystal's mesh has 48 k-points, a Gaussian smearing of 0.15 eV is extrapolated to none, and the smooth cutoff's middle is 570 eV in r²SCAN, 450 eV in PBEsol and 450 eV in RPBE. The search for lower electronic states was on for these energies.", "search": "Potentials only proposed the structures. 481 trials, many with annealing, varied the grains' slide and the boundary's number of atoms, in repeats of up to 2 coincidence cells, at the crystal's own composition. Most ran on the learned potential NEP89, and the learned potential PET-MAD ranked the best. The first two searches, which were independent, ended on the same energy. r²SCAN relaxed 4 candidates, and this is the lowest that ended soundly, or the simplest within 0.003 J/m² plus 0.7% of it. The cut is the weakest that the potential found among 120 flat and wavy ones, with the two weakest compared in r²SCAN.", "lab_check": "Our energies of conducting compounds' boundaries have no lab check, as we found no usable measurement.", "our_tests": "These are of samples from all our crystals. Of 62 boundaries searched again, about three times as long and from other seeds, 4 fell by 3 to 5% in energy and no other by over 1%. In 30, grains 1.7 times as thick changed the energy by 1.3% on average (at most 6.5%), and the excess volume by 0.03 Å (10% of its mean). Relaxing 13 again, with no symmetry and the program's own tolerances and test for saddles, left 12 within 0.5%, while one grain of the other transformed. On six, VASP's r²SCAN was within 3% of our DFT code's in the work of separation, and in the energy within 4%, or 0.003 J/m² for a twin of 0.02.", "doubts": ["Its work of separation is an upper bound, as a larger repeat or a further search may find a weaker cut."], "geometry": {"relation": "The upper grain is the lower one turned by 180° about the boundary's normal.", "disorientation_deg": 46.0, "lower_grain's_directions": {"x": "[11-2]", "y": "[-1 17 8]"}, "r²SCAN_lattice_constants_A": [2.994, 2.994, 2.994], "in_series": ["symmetric tilt about [11-2], at 85.1° (the tilt angle, which is 0° on (1-10))"]}, "boundary_energy_J_m2": {"r²SCAN": 1.613, "PBEsol": 1.57, "RPBE": 1.366}, "work_of_separation_J_m2": {"r²SCAN": 3.45, "PBEsol": 3.66, "RPBE": 2.86}, "agreement": "The methods agree on the sign of the boundary's energy, and span 15% of r²SCAN's value. The methods agree on the sign of the work of separation, and span 23% of r²SCAN's value.", "r²SCAN_form": {"about": "A bond joins unlike atoms within 3.24 Å, so any between like atoms go uncounted. An atom is disturbed if its nearest shells, of twelve or more atoms, lie, as a root mean square, over a tenth of the shortest bond from their places in either grain. A hole's radius is the distance from its middle to the nearest nucleus. Counts are for one boundary.", "excess_volume_A3_per_A2": 0.52, "repeat_in_coincidence_cells": 1, "repeat's_area_A2": 68.8, "the_boundary's_plane_is": "no mirror or glide plane", "disturbed_atoms_per_nm2": 39.2, "net_bonds_missing_per_nm2": 14.5, "bonds_cut_in_separation_per_nm2": 26.1, "shortest_distances_A": {"bicrystal": {"Al–Al": 2.58, "Al–Ir": 2.41, "Ir–Ir": 2.51}, "bulk": {"Al–Al": 2.99, "Al–Ir": 2.59, "Ir–Ir": 2.99}}, "roomiest_hole's_radius_A": {"bicrystal": 2.22, "bulk": 1.67}}, "r²SCAN_sites": {"about": "The 12 most disturbed of the boundary's unlike sites, and then the bulk's.", "columns": ["element", "height_over_the_boundary_A", "in_each_repeat", "bonds", "shortest_bond_A", "mean_bond_A", "voronoi_volume_A3", "bader_charge_e"], "rows": [["Ir", -0.25, 1, 6, 2.45, 2.52, 14.1, -2.65], ["Al", -0.22, 1, 6, 2.41, 2.49, 13.0, 2.2], ["Al", -0.26, 1, 7, 2.58, 2.67, 15.4, 2.15], ["Al", -0.31, 1, 9, 2.57, 2.82, 16.4, 2.12], ["Al", 1.05, 1, 6, 2.49, 2.63, 15.0, 2.09], ["Ir", -0.3, 1, 8, 2.5, 2.68, 15.3, -2.54], ["Ir", 0.96, 1, 6, 2.45, 2.57, 14.1, -2.17], ["Al", -0.53, 1, 8, 2.58, 2.82, 17.2, 2.07], ["Ir", -0.89, 1, 8, 2.49, 2.67, 15.3, -2.37], ["Al", 1.13, 1, 7, 2.54, 2.68, 15.8, 2.12], ["Ir", -1.55, 1, 6, 2.42, 2.6, 14.1, -1.72], ["Ir", 1.14, 1, 7, 2.53, 2.63, 15.0, -2.02], ["Ir", "bulk", null, 8, 2.59, 2.59, 13.4, -2.33], ["Al", "bulk", null, 8, 2.59, 2.59, 13.4, 2.33]]}, "r²SCAN_other_forms": [{"repeat_in_coincidence_cells": 1, "boundary_energy_J_m2": 1.663, "excess_volume_A3_per_A2": 0.53}, {"repeat_in_coincidence_cells": 2, "boundary_energy_J_m2": 1.669, "excess_volume_A3_per_A2": 0.52}], "r²SCAN_structure": {"about": "The relaxed bicrystal, in Cartesian Å. One boundary lies at z = 12.60, and the other at about 0.", "cell": [[7.333, 0.0, 0.0], [1.222, 9.387, 0.0], [0.0, 0.0, 25.204]], "atoms": ["Ir 4.78 3.73 0.96", "Al 0.98 7.06 1.05", "Al 7.23 4.51 1.13", "Ir 3.52 1.03 1.14", "Ir 3.47 7.74 1.58", "Al 5.97 1.58 1.68", "Ir 2.31 5.04 1.89", "Al 6.02 8.35 2.14", "Ir 1.12 2.34 2.32", "Al 4.82 5.73 2.41", "Ir 8.42 9.00 2.72", "Al 3.52 2.94 2.91", "Ir 7.21 6.27 3.14", "Al 2.31 0.28 3.23", "Ir 6.01 3.59 3.53", "Al 2.34 6.90 3.68", "Ir 4.77 0.88 3.89", "Al 1.13 4.20 4.03", "Ir 4.80 7.56 4.29", "Al 7.25 1.54 4.42", "Ir 3.58 4.86 4.66", "Al 7.26 8.20 4.83", "Ir 2.36 2.15 5.07", "Al 6.03 5.47 5.25", "Ir 2.37 8.84 5.44", "Al 4.83 2.79 5.62", "Ir 1.14 6.12 5.84", "Al 3.59 0.08 6.02", "Ir 7.28 3.41 6.23", "Al 3.59 6.76 6.41", "Ir 6.05 0.71 6.61", "Al 2.39 4.06 6.79", "Ir 6.05 7.41 6.99", "Al 1.16 1.34 7.22", "Ir 4.84 4.69 7.37", "Al 1.17 8.02 7.62", "Ir 3.62 1.98 7.78", "Al 7.29 5.35 8.01", "Ir 3.63 8.68 8.17", "Al 6.08 2.63 8.36", "Ir 2.40 5.96 8.51", "Al 6.08 9.29 8.80", "Ir 1.20 3.26 8.92", "Al 4.89 6.60 9.11", "Ir 7.31 0.53 9.37", "Al 3.64 3.87 9.55", "Ir 7.30 7.24 9.75", "Al 2.40 1.19 10.00", "Ir 6.10 4.51 10.13", "Al 2.45 7.90 10.36", "Ir 4.94 1.82 10.49", "Al 1.14 5.16 10.74", "Ir 4.91 8.47 10.89", "Al 7.37 2.45 11.02", "Ir 3.68 5.81 11.06", "Ir 2.40 3.24 11.71", "Al 7.20 9.16 12.07", "Al 6.10 6.35 12.29", "Ir 1.18 0.41 12.30", "Al 4.97 3.69 12.34", "Ir 1.26 7.00 12.35", "Al 3.57 1.11 12.38", "Ir 3.77 5.66 13.56", "Al 7.57 2.32 13.65", "Al 1.32 4.88 13.73", "Ir 5.04 8.36 13.74", "Ir 5.09 1.64 14.18", "Al 2.58 7.81 14.28", "Ir 6.25 4.35 14.49", "Al 2.53 1.04 14.74", "Ir 7.44 7.05 14.92", "Al 3.73 3.66 15.01", "Ir 0.14 0.39 15.32", "Al 5.03 6.45 15.51", "Ir 1.35 3.12 15.74", "Al 6.25 9.11 15.83", "Ir 2.54 5.80 16.13", "Al 6.22 2.49 16.29", "Ir 3.79 8.51 16.49", "Al 7.42 5.19 16.63", "Ir 3.76 1.83 16.89", "Al 1.31 7.85 17.02", "Ir 4.98 4.53 17.26", "Al 1.29 1.19 17.43", "Ir 6.19 7.24 17.67", "Al 2.53 3.91 17.85", "Ir 6.19 0.55 18.04", "Al 3.73 6.60 18.22", "Ir 7.41 3.26 18.44", "Al 4.96 9.31 18.62", "Ir 1.28 5.97 18.83", "Al 4.96 2.63 19.01", "Ir 2.51 8.68 19.21", "Al 6.16 5.32 19.39", "Ir 2.50 1.98 19.59", "Al 7.40 8.05 19.82", "Ir 3.71 4.70 19.97", "Al 7.39 1.37 20.22", "Ir 4.94 7.40 20.38", "Al 1.27 4.04 20.61", "Ir 4.93 0.71 20.77", "Al 2.48 6.75 20.96", "Ir 6.15 3.43 21.11", "Al 2.48 0.10 21.40", "Ir 7.36 6.13 21.53", "Al 3.66 2.78 21.71", "Ir 1.25 8.86 21.97", "Al 4.92 5.52 22.15", "Ir 1.26 2.15 22.35", "Al 6.16 8.20 22.60", "Ir 2.46 4.87 22.73", "Al 6.11 1.48 22.96", "Ir 3.62 7.57 23.09", "Al 7.41 4.23 23.35", "Ir 3.65 0.91 23.50", "Al 1.19 6.94 23.62", "Ir 4.87 3.58 23.66", "Ir 6.15 6.15 24.31", "Al 1.35 0.23 24.68", "Al 2.45 3.03 24.89", "Ir 7.38 8.97 24.90", "Al 3.58 5.70 24.94", "Ir 7.30 2.39 24.95", "Al 4.98 8.27 24.98"]}, "run_times": ["search for the boundary's low forms, on the learned potential NEP89 (in LAMMPS) and the learned potential PET-MAD, 2 runs: 668 to 890 s each on 16 vCPUs (AMD EPYC).", "r²SCAN relaxation of the bulk, in our DFT code (2 atoms): 16 s on 16 vCPUs (AMD EPYC).", "r²SCAN relaxation of one form of the boundary, with single points of it and of the perfect crystal, in our DFT code, 3 runs (124 atoms): 694 to 960 s each on 16 vCPUs (AMD EPYC).", "r²SCAN relaxation of one form of the boundary, with single points of it and of the perfect crystal, in our DFT code (244 atoms): 1,080 s on 32 vCPUs (AMD EPYC).", "r²SCAN single points of the bicrystal and the perfect crystal, in our DFT code, 3 runs (124 to 244 atoms): 930 to 5,477 s each on 32 vCPUs (AMD EPYC, Intel Xeon).", "search for the weakest cut, on the learned potential PET-MAD (124 atoms): 134 s on 16 vCPUs (AMD EPYC).", "r²SCAN relaxation and single point of the cleaved cell, in our DFT code, 2 runs (124 atoms): 1,190 to 1,946 s each on 32 vCPUs (AMD EPYC, Intel Xeon).", "PBEsol relaxation of the bulk, in our DFT code (2 atoms): 14 s on 16 vCPUs (AMD EPYC).", "PBEsol single points of the bicrystal and the perfect crystal, in our DFT code (124 atoms): 1,221 s on 16 vCPUs (AMD EPYC).", "PBEsol single point of the cleaved cell, in our DFT code (124 atoms): 379 s on 32 vCPUs (AMD EPYC).", "RPBE relaxation of the bulk, in our DFT code (2 atoms): 12 s on 16 vCPUs (AMD EPYC).", "RPBE single points of the bicrystal and the perfect crystal, in our DFT code (124 atoms): 1,284 s on 16 vCPUs (AMD EPYC).", "RPBE single point of the cleaved cell, in our DFT code (124 atoms): 226 s on 32 vCPUs (AMD EPYC).", "r²SCAN single points of the bicrystal and the perfect crystal, in our DFT code, in which at least one calculation stopped for want of memory: 2,350 s on 32 vCPUs (AMD EPYC)."]}